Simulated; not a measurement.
{"series": "The (110) films of RuAl (CsCl type), with O on the upper face", "what_changes": "the thickness", "about": "These values are gathered from the members' own records, and the series may have further members that aren't given here. A pair of members is compared in the methods that have both. The methods disagree on it if two put it in opposite orders, each by more than any stated margin, and it's otherwise too close to tell if one is within that margin. Signs are counted likewise. A percentage is null where the mean size is within the margin. Agreement between methods doesn't show that they're right.", "quantities": [{"quantity": "the ballistic conductance per area along [001], in 1/(fΩ m²)", "methods_and_checks": ["Plane-wave DFT in VASP, for perfect, free-standing cuts through the crystal, relaxed in r²SCAN, and scaled to each other method's lattice. The cover has one atom in each repeat of the bare film, or 7.9 per nm². It's perfectly ordered, so it changes the bands but scatters nothing. Its atoms lie 3.0 Å apart, in rows that are 4.2 Å apart and run at 0° to [001] and 90° to [1-10]. Sizes are nominal. The ballistic conductance counts the open channels at 300 K, and isn't a resistivity. It hasn't been checked against measurements."], "members": [{"member": "0.63 nm, of Al3Ru3O", "note": "It has moments in r²SCAN, unlike the bulk in these runs. r²SCAN tends to overestimate a metal's moments, so they may be too large or spurious. The methods differ by over half on the largest moment, which is part of their spread.", "r²SCAN": 1.01, "PBEsol": 1.23, "RPBE": 1.2}, {"member": "1.05 nm, of Al5Ru5O", "note": "It has moments in r²SCAN, unlike the bulk in these runs. r²SCAN tends to overestimate a metal's moments, so they may be too large or spurious. The methods differ by over half on the largest moment, which is part of their spread.", "r²SCAN": 1.02, "PBEsol": 1.21, "RPBE": 1.13}, {"member": "1.90 nm, of Al9Ru9O", "note": "It has moments in r²SCAN, unlike the bulk in these runs. r²SCAN tends to overestimate a metal's moments, so they may be too large or spurious. The methods differ by over half on the largest moment, which is part of their spread.", "r²SCAN": 1.09, "PBEsol": 1.18, "RPBE": 1.13}, {"member": "2.95 nm, of Al14Ru14O", "note": "It has moments in r²SCAN, unlike the bulk in these runs. r²SCAN tends to overestimate a metal's moments, so they may be too large or spurious. The methods differ by over half on the largest moment, which is part of their spread.", "r²SCAN": 1.13, "PBEsol": 1.17, "RPBE": 1.14}], "agreement": {"margin": 0.04, "all methods": {"on_each_member's_sign": {"agree": 4, "disagree": 0}, "on_each_pair's_order": {"agree": 0, "disagree": 2, "too_close_to_tell": 4}}, "PBEsol against r²SCAN": {"on_each_member's_sign": {"agree": 4, "disagree": 0}, "on_each_pair's_order": {"agree": 0, "disagree": 2, "too_close_to_tell": 4}, "mean_difference": 0.135, "mean_absolute_difference_as_percent_of_the_mean_size": 12.7, "mean_absolute_difference_in_changes_between_members_as_percent_of_their_mean_size": 148.8}, "RPBE against r²SCAN": {"on_each_member's_sign": {"agree": 4, "disagree": 0}, "on_each_pair's_order": {"agree": 0, "disagree": 2, "too_close_to_tell": 4}, "mean_difference": 0.0875, "mean_absolute_difference_as_percent_of_the_mean_size": 8.2, "mean_absolute_difference_in_changes_between_members_as_percent_of_their_mean_size": 141.9}}}, {"quantity": "the ballistic conductance per area along [1-10], in 1/(fΩ m²)", "methods_and_checks": ["Plane-wave DFT in VASP, for perfect, free-standing cuts through the crystal, relaxed in r²SCAN, and scaled to each other method's lattice. The cover has one atom in each repeat of the bare film, or 7.9 per nm². It's perfectly ordered, so it changes the bands but scatters nothing. Its atoms lie 3.0 Å apart, in rows that are 4.2 Å apart and run at 0° to [001] and 90° to [1-10]. Sizes are nominal. The ballistic conductance counts the open channels at 300 K, and isn't a resistivity. It hasn't been checked against measurements."], "members": [{"member": "0.63 nm, of Al3Ru3O", "note": "It has moments in r²SCAN, unlike the bulk in these runs. r²SCAN tends to overestimate a metal's moments, so they may be too large or spurious. The methods differ by over half on the largest moment, which is part of their spread.", "r²SCAN": 0.667, "PBEsol": 0.817, "RPBE": 0.796}, {"member": "1.05 nm, of Al5Ru5O", "note": "It has moments in r²SCAN, unlike the bulk in these runs. r²SCAN tends to overestimate a metal's moments, so they may be too large or spurious. The methods differ by over half on the largest moment, which is part of their spread.", "r²SCAN": 0.711, "PBEsol": 0.791, "RPBE": 0.77}, {"member": "1.90 nm, of Al9Ru9O", "note": "It has moments in r²SCAN, unlike the bulk in these runs. r²SCAN tends to overestimate a metal's moments, so they may be too large or spurious. The methods differ by over half on the largest moment, which is part of their spread.", "r²SCAN": 0.794, "PBEsol": 0.811, "RPBE": 0.782}, {"member": "2.95 nm, of Al14Ru14O", "note": "It has moments in r²SCAN, unlike the bulk in these runs. r²SCAN tends to overestimate a metal's moments, so they may be too large or spurious. The methods differ by over half on the largest moment, which is part of their spread.", "r²SCAN": 0.828, "PBEsol": 0.832, "RPBE": 0.815}], "agreement": {"margin": 0.04, "all methods": {"on_each_member's_sign": {"agree": 4, "disagree": 0}, "on_each_pair's_order": {"agree": 1, "disagree": 0, "too_close_to_tell": 5}}, "PBEsol against r²SCAN": {"on_each_member's_sign": {"agree": 4, "disagree": 0}, "on_each_pair's_order": {"agree": 1, "disagree": 0, "too_close_to_tell": 5}, "mean_difference": 0.0628, "mean_absolute_difference_as_percent_of_the_mean_size": 8.4, "mean_absolute_difference_in_changes_between_members_as_percent_of_their_mean_size": 88.5}, "RPBE against r²SCAN": {"on_each_member's_sign": {"agree": 4, "disagree": 0}, "on_each_pair's_order": {"agree": 1, "disagree": 0, "too_close_to_tell": 5}, "mean_difference": 0.0408, "mean_absolute_difference_as_percent_of_the_mean_size": 7.1, "mean_absolute_difference_in_changes_between_members_as_percent_of_their_mean_size": 87.8}}}, {"quantity": "the adsorption energy over half a molecule, in eV", "methods_and_checks": ["Plane-wave DFT in VASP, for perfect, free-standing cuts through the crystal, relaxed in r²SCAN, and scaled to each other method's lattice. The cover has one atom in each repeat of the bare film, or 7.9 per nm². It's perfectly ordered, so it changes the bands but scatters nothing. Its atoms lie 3.0 Å apart, in rows that are 4.2 Å apart and run at 0° to [001] and 90° to [1-10]. Sizes are nominal. The ballistic conductance counts the open channels at 300 K, and isn't a resistivity. It hasn't been checked against measurements."], "members": [{"member": "0.63 nm, of Al3Ru3O", "note": "It has moments in r²SCAN, unlike the bulk in these runs. r²SCAN tends to overestimate a metal's moments, so they may be too large or spurious. The methods differ by over half on the largest moment, which is part of their spread.", "r²SCAN": -3.29, "PBEsol": -3.21, "RPBE": -2.8}, {"member": "1.05 nm, of Al5Ru5O", "note": "It has moments in r²SCAN, unlike the bulk in these runs. r²SCAN tends to overestimate a metal's moments, so they may be too large or spurious. The methods differ by over half on the largest moment, which is part of their spread.", "r²SCAN": -3.28, "PBEsol": -3.17, "RPBE": -2.77}, {"member": "1.90 nm, of Al9Ru9O", "note": "It has moments in r²SCAN, unlike the bulk in these runs. r²SCAN tends to overestimate a metal's moments, so they may be too large or spurious. The methods differ by over half on the largest moment, which is part of their spread.", "r²SCAN": -3.31, "PBEsol": -3.22, "RPBE": -2.81}, {"member": "2.95 nm, of Al14Ru14O", "note": "It has moments in r²SCAN, unlike the bulk in these runs. r²SCAN tends to overestimate a metal's moments, so they may be too large or spurious. The methods differ by over half on the largest moment, which is part of their spread.", "r²SCAN": -3.3, "PBEsol": -3.21, "RPBE": -2.79}], "agreement": {"margin": 0.03, "all methods": {"on_each_member's_sign": {"agree": 4, "disagree": 0}, "on_each_pair's_order": {"agree": 0, "disagree": 0, "too_close_to_tell": 6}}, "PBEsol against r²SCAN": {"on_each_member's_sign": {"agree": 4, "disagree": 0}, "on_each_pair's_order": {"agree": 0, "disagree": 0, "too_close_to_tell": 6}, "mean_difference": 0.0925, "mean_absolute_difference_as_percent_of_the_mean_size": 2.8, "mean_absolute_difference_in_changes_between_members_as_percent_of_their_mean_size": null}, "RPBE against r²SCAN": {"on_each_member's_sign": {"agree": 4, "disagree": 0}, "on_each_pair's_order": {"agree": 0, "disagree": 0, "too_close_to_tell": 6}, "mean_difference": 0.502, "mean_absolute_difference_as_percent_of_the_mean_size": 15.3, "mean_absolute_difference_in_changes_between_members_as_percent_of_their_mean_size": null}}}]}